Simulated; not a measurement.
{"formula": "SrY2Ni9", "space_group": "R-3m", "property": "Bader charges", "method": {"name": "r²SCAN, with Bader's analysis of the density", "program": "our DFT code", "known_error": "In our tests on over 100 crystals, our DFT code's and VASP's mean charges of an element differed by 0.01 e in the median, and by about 0.3 e at most, in perchlorates, where our DFT code's match a calculation with all the electrons."}, "notes": ["Sites are numbered by element in the order of the structure's list, and are given only where an element's atoms differ by 0.05 e or more.", "A Bader charge is not an oxidation state: in a salt it's usually smaller, and in an alloy it also counts how the atoms share the space.", "Our own script averages the atoms' charges, and gives any maximum of the density on a bond between two like atoms of a non-metal or metalloid to those atoms.", "Electrons between the atoms, as in an electride, count as an atom's unless the density has a maximum there."], "caution": "The crystal's structure or ground state is in some doubt; see the notes after the results.", "values": {"mean_charges_e": {"Sr": 1.25, "Y": 1.55, "Ni": -0.48}, "charges_of_unlike_sites_e": {"Ni1": -0.65, "Ni2": -0.24, "Ni3": -0.54}, "mean_basin_volumes_Å3": {"Sr": 15.7, "Y": 14.5, "Ni": 14.4}}, "structure": {"cell": {"a": 5.01, "c": 24.013}, "sites": [["Sr", "3a", 0, 0, 0], ["Y", "6c", 0, 0, 0.1391], ["Ni", "3b", 0, 0, 0.5], ["Ni", "6c", 0, 0, 0.3325], ["Ni", "18h", 0.1662, 0.8338, 0.2508]], "relaxed_in": "r²SCAN", "starting_structure": "a guess, made by putting other elements into a known structure and scaling its cell"}, "ground_state": {"method": "r²SCAN", "program": "our DFT code", "energy_above_hull_meV_per_atom": 74, "magnetic_order": "ferromagnetic"}, "notes_on_the_results": {"notes": ["The remaining notes are on the crystal's structure and ground state.", "DFT often gives a metal weak moments that the real one lacks, so this one's may not be real."]}, "run_times": {"this_property": ["Our DFT code, r²SCAN single point with Bader charges (12 atoms, 512 k-points, spin-polarised): 43 s on 16 vCPUs (Intel Xeon)."]}}